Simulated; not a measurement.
{"formula": "Rb5Au4", "space_group": "P2_1/c", "property": "orbital make-up of the electronic states", "method": {"name": "r²SCAN, with Löwdin's projections of the states", "program": "our DFT code", "known_error": "In our tests on 61 crystals, our DFT code and VASP agreed within 0.05 eV on a centre and 1 point on a share nine times in ten, but another choice of orbitals often changes a share by 10 to 60% of itself, and typically moves a centre by 0.1 eV, or by 0.3 for an early metal's d and 0.7 for a metal's p."}, "notes": ["Our DFT code projects the states on free atoms' orbitals, made orthogonal by Löwdin's method, and our own script averages over energy, so counts and shares are approximate.", "A shell's centre is the mean energy of the middle 80% of its filled states, over all its element's atoms, and its marks are the means around their 10% and 90% points. Its count includes its share of the bonds, so a formally empty shell has one too.", "Energies are from the Fermi level, and states are counted down to −12 eV, or −17 for Rb 4p. A shell may have gaps between its marks, so its centre is a mean and needn't be a level. Weight in a distant band can pull a mark far out, and the centre too.", "Densities of states are of both spins, and are converged to about 5%, except beside narrow peaks and in dips. Those at the Fermi level are averaged over about 0.1 eV, so beside a steep edge they take in its tail.", "The empty d shell of Rb isn't projected on, though those of Ca, Sr and Ba are. So the other atoms' figures take in part of that weight, and can read up to about a fifth higher than they would beside one of those three.", "These states are calculated without spin–orbit coupling, which would split Au 5d and Rb 4p."], "caution": "Some of these results are doubtful; see the notes after them.", "structure": {"cell": {"a": 9.093, "b": 9.076, "c": 8.807, "beta": 106.63}, "sites": [["Rb", "2a", 0, 0, 0], ["Rb", "4e", 0.2573, 0.1771, 0.7481], ["Rb", "4e", 0.3039, 0.6803, 0.9207], ["Au", "4e", 0.0063, 0.6141, 0.114], ["Au", "4e", 0.4212, 0.0267, 0.1173]], "relaxed_in": "r²SCAN", "starting_structure": "a guess, made by putting other elements into another crystal's structure, and relaxing or resizing it with learned potentials"}, "values": {"filled_shells": {"Rb 4p": {"electrons_per_atom": 6.0, "centre_eV": -12.93, "lower_mark_eV": -13.2, "upper_mark_eV": -12.7}, "Au 5d": {"electrons_per_atom": 9.9, "centre_eV": -4.02, "lower_mark_eV": -4.7, "upper_mark_eV": -3.5}}, "states_at_the_fermi_level_per_eV_per_atom": 0.5, "mean_states_per_eV_per_atom_in_ranges_from_the_fermi_level": {"−1.5 to 0 eV": 0.073, "−0.3 to 0 eV": 0.37, "0 to 0.3 eV": 0.41, "0 to 1.5 eV": 0.49}, "shares_at_the_fermi_level_percent": {"Au 5d": 1, "the rest": 99}, "states_at_the_fermi_level_per_eV_per_atom_of_its_element": {"Au 5d": 0.015}}, "ground_state": {"method": "r²SCAN", "program": "our DFT code", "energy_above_hull_meV_per_atom": 0, "magnetic_order": "none"}, "notes_on_the_results": {"notes": ["Within 1.5 eV of the Fermi level the density of states, per eV and atom and averaged over about 0.1 eV, is highest (0.68) at the upper end of that range. Unaveraged, it is under 0.002, as in a gap or a very light band, from about −1.82 to −0.27 eV.", "The rest of the states lies in shells that aren't named, such as most elements' outer s, or in no orbital, as between the atoms. At the Fermi level it is so large that the named shells are a poor description. Most metals' empty p shells aren't projected on, so their neighbours' counts and shares take in part of that weight."]}, "run_times": {"this_property": ["Our DFT code, r²SCAN single point with density of states (18 atoms, 80 k-points, 8×8×8 k-mesh for the density of states): 4.8 min on 16 vCPUs (Intel Xeon)."]}}